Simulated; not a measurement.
{"formula": "Ba2SnS5", "space_group": "P2_1/c", "property": "effective masses", "method": {"name": "r²SCAN+rVV10 without spin–orbit coupling or phonons, as the bare bands' conductivity masses, averaged over each edge's carriers at 300 K", "program": "The DFT code and BoltzTraP2 26.3.1", "known_error": "We have no test on bands as narrow as its holes', whose masses depend strongly on the functional, and whose real carriers often hop as small polarons, while in our tests the electrons' masses of 12 semiconductors were 8% off HSE06's."}, "notes": ["A carrier's mass is the harmonic mean over directions.", "The distance to the next band is the least at one k-point, among the states within 0.1 eV of the edge.", "Coordinates of k are in the reciprocal axes of the conventional cell.", "The remaining notes are on the crystal's structure and ground state.", "The gap in r²SCAN+rVV10 is typically 20 to 30% too narrow, by our tests."], "structure": {"cell": {"a": 9.061, "b": 8.455, "c": 12.246, "beta": 113.5}, "sites": [["Ba", "4e", 0.0344, 0.1331, 0.348], ["Ba", "4e", 0.4155, 0.136, 0.1744], ["Sn", "4e", 0.3398, 0.7082, 0.985], ["S", "4e", 0.0506, 0.2502, 0.1018], ["S", "4e", 0.133, 0.5802, 0.4405], ["S", "4e", 0.2694, 0.627, 0.784], ["S", "4e", 0.2838, 0.5107, 0.101], ["S", "4e", 0.4038, 0.1765, 0.9047]], "relaxed_in": "r²SCAN+rVV10", "starting_structure": "a guess, made by putting other elements into another crystal's structure, and relaxing or resizing it with learned potentials"}, "values": {"electron_mass_mₑ": 1.2, "electron_masses_by_direction_mₑ": {"at 18° from the normal to the bc plane": 0.97, "along b": 1.2, "at 18° from c": 1.8}, "electron_density_of_states_mass_mₑ": 2.5, "effective_density_of_conduction_states_at_300_K_per_cm3": 9.7e+19, "conduction_bottom_at": "near k = (0.42, 0, −0.36)", "distance_to_the_next_conduction_band_eV": 0.0, "hole_mass_mₑ": 6.1, "hole_masses_by_direction_mₑ": {"along b": 4.2, "at 11° from [10−1]": 6.9, "at 8° from [101]": 9.3}, "hole_density_of_states_mass_mₑ": 6.3, "effective_density_of_valence_states_at_300_K_per_cm3": 4e+20, "valence_top_at": "zone-boundary point k = (0.5, 0, 0)", "distance_to_the_next_valence_band_eV": 0.0}, "ground_state": {"method": "r²SCAN+rVV10", "program": "dft", "energy_above_hull_meV_per_atom": 0, "magnetic_order": "none"}, "run_times": {"this_property": ["r²SCAN+rVV10 single point with band energies, 7 runs (32 atoms, 12 k-points): from 11 s (bands at 1 k-point) to 2.3 min (bands at 320 k-points) on 16 vCPUs (AMD EPYC), summing to 7.9 min.", "BoltzTraP2, band interpolation and Boltzmann transport (32 atoms, 11 bands, 442 irreducible k-points): 16 s on 4 vCPUs (AMD EPYC).", "Together these used 2.1 vCPU-hours."]}}